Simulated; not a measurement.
{"property": "nucleation of a metal on a surface: a small cluster, flat against heaped", "metal": "Fe", "atoms": 6, "substrate": "monolayer WSe₂", "series": ["Fe clusters on monolayer WSe₂, by the number of atoms", "Clusters of 6 atoms on monolayer WSe₂, by the metal", "Clusters of 6 Fe atoms, by the substrate"], "slab": "It's one free-standing layer. Its cell has 48 atoms.", "method": "Plane-wave PAW DFT, with a dipole correction, a 2×2 k-mesh and 0.03 eV of Gaussian smearing, from which the energies are extrapolated to none. r²SCAN+rVV10 (cutoff 510 eV) chose the structures. PBEsol (420 eV) and rev-vdW-DF2 (420 eV) relaxed those again wherever they give a value, with no wider search. Each of these has its own lattice constant. HSE06+D3(BJ) (420 eV) gives single points on r²SCAN+rVV10's structures. In the DFT code each final energy had a search for lower electronic states with collinear spins, which doesn't try every magnetic order. There is no spin–orbit, zero-point or thermal term, and no vibrations were calculated. The free atom is in each method's lowest state, which needn't be the real atom's.", "search": "The learned potentials PET-MAD-S v1.6.0 and PET-OMat-S v1.0.0 (with D3) and a third one relaxed 530 random, grown and altered starts, and any that split or came within 4.3 Å of its periodic image was dropped. r²SCAN+rVV10 at 450 eV on a 1×1 k-mesh shifted off Γ began to relax 21 of their low structures, and went on with 9, of which 5 had the full settings. A potential also chose some of the relaxations' steps, but every structure here ends on DFT's own forces (at most 0.06 eV/Å, or 0.08 in the other relaxed methods).", "definitions": "A cluster is heaped if an atom sits on top of others, or stands over 1.2 Å above one and clearly further from the slab, so an upright one counts. Any other is called flat, and can be tilted, puckered or even three-dimensional. Either may be a saddle. One under which a bond of the slab has parted counts apart, as reacted. Reactions, alloying and defects weren't searched for. But for their difference, the energies are of the lower of flat and heaped, and a positive binding is a gain.", "known_errors": "This method missed our own marks against measurements. In r²SCAN+rVV10, dimers' binding on metals had a median error of 47% (0.09 eV; always guessing the measured median gives 34%), too strong in 6 of 14, with the right sign in 10 of 11 changes over 0.1 eV. Lone atoms' binding, nearly all on metals, had a median error of 26% (0.53 eV; always guessing the measured median gives 15%), too strong in 21 of 26, with the right sign in 48 of 62 changes over 0.1 eV. Whether the flat cluster of six is the lower gave the observed wetting in 50 of 59 pairs, and wrongly said 'wets' in 9 and 'does not wet' in 0, while guessing that metals alone are wetted gets 50. No nitride, silica or passivated face was among these. A search of twice the effort from another seed, on 25 random pairs of this sort, ended over 0.1 eV lower for 8 of 129 structures and as much higher for 1 (by at most 1.2 eV, or 11% of that one's binding against free atoms). It found 6 forms that the first hadn't, and missed 3. With a denser mesh (and a metal one layer thicker) or a wider sheet, the binding per atom of 12 clusters of four against free atoms moved by at most 0.09 eV (2%). Heaped less flat moved by at most 0.11 eV (10% of its mean size), but for one case whose new search missed the lowest heap, by 2.0 eV.", "doubts": ["Some of these results are doubtful; see the notes after them."], "energies_eV": {"binding per atom, against lone adatoms": {"r²SCAN+rVV10": 1.46, "rev-vdW-DF2": 1.41}, "binding of the last atom, against a lone adatom": {"r²SCAN+rVV10": 2.26, "PBEsol": 2.59, "rev-vdW-DF2": 2.2}, "energy per atom over the bulk metal": {"r²SCAN+rVV10": 2.15, "PBEsol": 2.15, "rev-vdW-DF2": 2.08}, "binding per atom, against free atoms": {"r²SCAN+rVV10": 2.73, "PBEsol": 3.5, "rev-vdW-DF2": 2.95, "HSE06+D3(BJ)": 1.87}, "binding against two clusters, of 4 and 2 atoms": {"r²SCAN+rVV10": 3.64, "PBEsol": 3.48, "rev-vdW-DF2": 2.96, "HSE06+D3(BJ)": 2.85}, "binding against two clusters, of 3 and 3 atoms": {"r²SCAN+rVV10": 4.07, "PBEsol": 3.79, "rev-vdW-DF2": 3.23}}, "agreement_on_the_sign": {"binding per atom, against lone adatoms": "all 4 methods agree"}, "structures_in_r²SCAN+rVV10": {"surface_cell_ang": [[13.2, 0.0], [6.6, 11.43]], "flat": {"shape": "planar", "raised_atoms": 0, "distances_between_neighbours_ang": [2.27, 2.28, 2.29, 2.31, 2.33, 2.37, 2.39, 2.39, 2.42], "each_atom's_nearest_in_the_slab_ang": ["Se 2.57", "Se 2.53", "Se 2.55", "Se 2.54", "Se 2.42", "Se 2.56"], "heights_over_the_clean_slab's_highest_atom_but_H_ang": [2.39, 2.36, 2.35, 2.42, 2.43, 2.3], "largest_move_of_a_slab_atom_but_H_ang": 0.05, "bader_charge_e": 0.96, "atoms'_Hirshfeld_moments_muB": [3.2, 3.1, 3.2, 3.1, 2.6, 3.2], "moment_of_the_cell_muB": 18.0, "highest_filled_and_lowest_empty_level_on_the_mesh_from_the_vacuum_eV": [-3.79, -3.63], "binding_within_the_cluster_lifted_off_and_frozen_eV": 11.52, "binding_of_that_frozen_cluster_to_the_slab_eV": 3.02, "distance_to_its_periodic_image_ang": 8.5, "atoms_from_its_middle_ang": ["Fe -1.91 -0.14 0.01", "Fe -0.62 -2.14 -0.02", "Fe 1.41 2.10 -0.02", "Fe -0.88 2.05 0.05", "Fe 0.36 0.04 0.05", "Fe 1.64 -1.91 -0.08"], "nearest_slab_atoms_ang": ["Se 0.49 -0.07 -2.36", "Se -1.15 -2.93 -2.36", "Se -1.16 2.76 -2.38", "Se 2.13 2.75 -2.38", "Se 2.13 -2.94 -2.36", "Se -2.80 -0.10 -2.40"]}, "heaped": {"shape": "three-dimensional", "raised_atoms": 3, "distances_between_neighbours_ang": [2.29, 2.29, 2.34, 2.34, 2.35, 2.35, 2.36, 2.36, 2.44, 2.44, 2.49, 2.88, 3.0], "each_atom's_nearest_in_the_slab_ang": ["Se 2.36, Se 2.46, Se 2.50", "Se 3.19, Se 3.20, Se 3.61", "Se 2.36, Se 2.46, Se 2.50", "Se 2.52", "Se 4.17", "Se 4.17"], "heights_over_the_clean_slab's_highest_atom_but_H_ang": [1.47, 2.69, 1.47, 2.46, 3.88, 3.88], "largest_move_of_a_slab_atom_but_H_ang": 0.13, "bader_charge_e": 0.88, "atoms'_Hirshfeld_moments_muB": [2.6, 3.2, 2.6, 3.1, 3.3, 3.3], "moment_of_the_cell_muB": 18.0, "highest_filled_and_lowest_empty_level_on_the_mesh_from_the_vacuum_eV": [-3.83, -3.47], "binding_within_the_cluster_lifted_off_and_frozen_eV": 14.27, "binding_of_that_frozen_cluster_to_the_slab_eV": 2.14, "distance_to_its_periodic_image_ang": 10.2, "atoms_from_its_middle_ang": ["Fe 1.50 -0.11 -1.17", "Fe 0.00 -1.45 0.05", "Fe -1.50 -0.12 -1.17", "Fe 0.00 1.42 -0.18", "Fe -1.25 0.13 1.24", "Fe 1.25 0.13 1.24"], "nearest_slab_atoms_ang": ["Se 0.00 0.94 -2.66", "Se -1.66 -2.12 -2.60", "Se 1.66 -2.12 -2.60", "Se 3.34 0.82 -2.59", "Se -3.34 0.82 -2.59", "W -1.67 -0.17 -4.28", "W 1.67 -0.17 -4.28"]}}, "states_in_HSE06+D3(BJ)": {"flat": {"moment_of_the_cell_muB": 20.0, "highest_filled_and_lowest_empty_level_on_the_mesh_from_the_vacuum_eV": [-3.54, -3.24]}, "heaped": {"moment_of_the_cell_muB": 18.0, "highest_filled_and_lowest_empty_level_on_the_mesh_from_the_vacuum_eV": [-3.7, -3.2]}, "clean slab": {"band_edges_from_the_vacuum_on_a_3x3_mesh_through_Gamma_eV": [-5.48, -3.44]}}, "lone_adatom": {"binding_against_the_free_atom_eV": {"r²SCAN+rVV10": 1.28, "PBEsol": 2.13, "rev-vdW-DF2": 1.54}, "in_r²SCAN+rVV10": {"each_atom's_nearest_in_the_slab_ang": ["Se 2.25, Se 2.25, Se 2.25"], "heights_over_the_clean_slab's_highest_atom_but_H_ang": [1.01], "largest_move_of_a_slab_atom_but_H_ang": 0.19, "bader_charge_e": 0.52, "atoms'_Hirshfeld_moments_muB": [2.3], "moment_of_the_cell_muB": 2.0, "highest_filled_and_lowest_empty_level_on_the_mesh_from_the_vacuum_eV": [-4.3, -3.41]}}, "free_atom's_unpaired_electrons": {"r²SCAN+rVV10": 4.0, "PBEsol": 4.0, "rev-vdW-DF2": 4.0, "HSE06+D3(BJ)": 4.0}, "bulk_metal_cohesive_energy_eV": {"r²SCAN+rVV10": 4.88, "PBEsol": 5.66, "rev-vdW-DF2": 5.03}, "clean_slab_in_r²SCAN+rVV10": {"band_edges_from_the_vacuum_on_a_3x3_mesh_through_Gamma_eV": [-5.35, -3.64]}, "other_runs": "Those of the lone adatom, the clean slab and the other references are in this pair's record of two atoms, and each smaller cluster's in its own.", "notes_on_the_results": {"doubts": ["With 6 Fe, a flat structure that was about 0.7 eV lower on the rough settings didn't keep that form as it was relaxed further. So the flat one that is left lies high, and the energies that would rest on it are left out.", "With 2 Fe a reacted structure lies lower in r²SCAN+rVV10, so the intact ones that the energies use are only metastable."]}, "run_times": ["relaxations with a learned potential, and not DFT, 5 runs (54 atoms): 1 to 35 s each on one shared H100.", "search for a cluster's structures on the learned potential PET-MAD-S v1.6.0 (54 atoms): 502 s on 8 vCPUs (AMD EPYC).", "search for a cluster's structures on the learned potential PET-OMat-S v1.0.0 (54 atoms): 397 s on 8 vCPUs (AMD EPYC).", "r²SCAN+rVV10 points of a first look at a cluster, in the DFT code, 7 runs (54 atoms): 194 to 546 s each on 8 vCPUs (AMD EPYC, AMD EPYC 9755, Intel Xeon).", "r²SCAN+rVV10 points of a first look at a cluster (first steps chosen on PET-MAD-S v1.6.0, corrected to them), in the DFT code, 9 runs (54 atoms): 184 to 359 s each on 8 vCPUs (AMD EPYC, AMD EPYC 9755, Intel Xeon).", "r²SCAN+rVV10 points of a first look at a cluster (first steps chosen on PET-OMat-S v1.0.0, corrected to them), in the DFT code, 5 runs (54 atoms): 208 to 840 s each on 8 vCPUs (AMD EPYC 9755, Intel Xeon).", "r²SCAN+rVV10 points that relax a cluster (first steps chosen on PET-MAD-S v1.6.0, corrected to them), in the DFT code, 2 runs (54 atoms): 676 to 1,326 s each on 8 vCPUs (Intel Xeon).", "r²SCAN+rVV10 points that relax a cluster, in the DFT code, 5 runs (54 atoms): 195 to 458 s each on 8 vCPUs (AMD EPYC, Intel Xeon).", "r²SCAN+rVV10 points that relax a cluster (first steps chosen on PET-OMat-S v1.0.0, corrected to them), in the DFT code, 2 runs (54 atoms): 219 to 726 s each on 8 vCPUs (AMD EPYC, AMD EPYC 9755).", "r²SCAN+rVV10 points that relax a cluster, with the search for lower states, in the DFT code, 4 runs (54 atoms): 1,118 to 7,898 s each on 16 vCPUs (AMD EPYC, Intel Xeon).", "r²SCAN+rVV10 points that relax a cluster, with the search for lower states (first steps chosen on PET-MAD-S v1.6.0, corrected to them), in the DFT code (54 atoms): 2,309 s on 16 vCPUs (AMD EPYC 9755).", "PBEsol points that relax a cluster, with the search for lower states, in the DFT code (54 atoms): 618 s on 16 vCPUs (AMD EPYC).", "rev-vdW-DF2 points that relax a cluster, with the search for lower states, in the DFT code (54 atoms): 2,304 s on 16 vCPUs (Intel Xeon).", "HSE06+D3(BJ) single point of a cluster on its slab, with the search for lower states, in the DFT code, 2 runs (54 atoms): 132 to 361 s each on one H100.", "r²SCAN+rVV10 single points of a cluster lifted off its slab, with the search for lower states, in the DFT code, 2 runs (6 atoms): 560 to 1,474 s each on 8 vCPUs (AMD EPYC 9755, Intel Xeon).", "PBEsol points that relax a cluster, with the search for lower states (first steps chosen on PET-MAD-S v1.6.0, corrected to them), in the DFT code (54 atoms): 661 s on 16 vCPUs (AMD EPYC).", "rev-vdW-DF2 points that relax a cluster, with the search for lower states (first steps chosen on PET-MAD-S v1.6.0, corrected to them), in the DFT code (54 atoms): 870 s on 16 vCPUs (Intel Xeon)."]}